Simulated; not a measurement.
{"material": "Cmcm ZrSi₂(010) on R-3m KPrO₂(10-14)", "family": "metals on semiconductors and insulators", "design": {"substrate": "KPrO2", "film": "ZrSi2", "fit": 1}, "method": "One abrupt interface between two stoichiometric slabs in vacuum, at 0 K, with the film strained to the substrate. Indices are on the axes of each space group's standard setting. Each crystal was relaxed beforehand in r²SCAN+rVV10 in VASP. The learned potential PET-MAD ranked its faces and endings, and with D3 chose the arrangement, and but for magnetic metals and some other magnets set the film's thinning and inner displacements and each slab's far face, which DFT holds as they are. r²SCAN+rVV10 in our DFT code (PAW, 480 eV, dipole correction) relaxed up to 6 Å on each side of the interface, and the same atoms of each slab alone, for up to three pairs of endings. The values are those of the pair with the highest work of separation less the cost of its two cuts, which is the potential's less what the bare slabs gain in DFT. Band edges are those of the unstrained bulk crystals in HSE06, plus any spin–orbit shift from r²SCAN in VASP, lined up by the atoms' potentials in each slab's middle, and followed to the interface along any field there.", "check_against_measurements": {"summary": "The barriers were compared with published measurements on 249 pairs, whatever face was measured and with a pair's two barriers related by its measured gap, and were 0.45 eV off for electrons and 0.53 for holes (root mean square), with the largest misses on wide gaps. Their differences between two substrates under one metal beat predicting none, though for electrons only narrowly without the gaps of over 5 eV, but those between two metals on one substrate didn't: they were 0.44 eV off against 0.38, though 70% of those measured at 0.2 eV or more had the right sign. The works were compared with those of 62 pairs, mostly from liquid drops on ceramics or glass and then raised by 28% (the median by which the solid metals' calculated surface energies exceed their liquids' measured surface tensions), and were 0.76 J/m² too high on average, most of all on nitrides, SiC and diamond, and their differences were worse than predicting none (1.04 against 0.54 J/m²). The dipole is unchecked. Where two metals' barriers were calculated to differ by 0.65 eV or more, the measured difference was typically a third of that, so a ranking of metals is the calculation's, and may not hold in real contacts. The 25 electron barriers that were calculated at 0.6 eV or less, with 1.5 eV or more for holes, were 0.5 eV too low on average. About a fifth of the library was added after this comparison: most of its magnets, ordered alloys and semimetals, every crystal of over 24 atoms, and those with Pr, Nd or a noble gas. Eleven electron barriers with those metals, seven of them Cr's, were then 0.77 eV off, or 0.43 without Cr on BN, which was 2.2 eV too low. Three more were stopped unfinished.", "properties": {"electron barrier": {"bar": "missed, with an error in a change of substrate of 0.63 eV, against a bar of 0.40 and 1.31 for predicting no change", "least_change_taken_as_resolved": "0.65 eV"}, "hole barrier": {"bar": "missed, with an error in a change of substrate of 0.80 eV, against a bar of 0.40 and 1.71 for predicting no change", "least_change_taken_as_resolved": "0.8 eV"}}, "failed": {"a barrier's change between two metals on one substrate": "an error of 0.44 eV, against a bar of 0.40 and 0.38 for predicting no change", "work of separation": "an error in a change of 1.04 J/m², against a bar of 0.45 and 0.54 for predicting no change"}}, "known_limit": "Against measurements of liquid metals on crystals with a gap, this method's works of separation did worse than predicting no change. They are those of ideal, clean faces, and can be many times the measured ones, above all on diamond, SiC and nitrides.", "warnings": ["The 4f electrons of Pr are held in the core, as for a trivalent atom, by pslibrary's PAW files with an added f projector that was set by agreement with VASP.", "In real KPrO₂, 4f levels can lie inside this gap, which may then be narrower by over 1 eV, with a higher valence edge, and neither code has them.", "Nothing tests how far the two crystals would react in time, or whether this interface could be grown. Other faces, endings or oxygen contents can give very different values."], "caution": "Some of these results are doubtful; see the notes after them.", "substrate": {"formula": "KPrO2", "space_group": "R-3m", "lattice_lengths_A": [3.647, 3.647, 18.618], "face": "(10-14)", "cells_in_the_ending": 1, "outer_planes_before_relaxing": "KPrO, O at 0.4 Å, KPrO at 2.7 Å, O at 3.0 Å", "on_the_relaxed_bare_face": "each element's outermost atom lies at a depth of 0.0 Å for K, 0.1 Å for O and 0.2 Å for Pr", "hse06_gap_eV": 5.02, "r2scan_rvv10_gap_without_spin_orbit_coupling_eV": 4.01, "spin_orbit_coupling_included": true, "bare_ionisation_energy_eV": 4.92, "bare_electron_affinity_eV": -0.1}, "film": {"formula": "ZrSi2", "space_group": "Cmcm", "lattice_lengths_A": [3.682, 14.811, 3.664], "face": "(010)", "cells_in_the_ending": 1, "outer_planes_before_relaxing": "Zr, Si at 0.8 Å, Si at 2.3 Å", "on_the_relaxed_bare_face": "each element's outermost atom lies at a depth of 0.0 Å for Zr and 0.4 Å for Si", "note": "The lattice lengths are the unstrained crystal's, and the bare levels the strained film's.", "bare_work_function_eV": 3.41}, "fit": "2 cells of ZrSi₂(010) on 1 of KPrO₂(10-14), with [001] along [1-210], in 27.4 Å² and 52 atoms; the film is strained by +1.8% and −0.4% in the plane and −0.4% along its normal", "values": {"electron_barrier_eV": 1.1, "hole_barrier_eV": 3.92, "work_of_separation_J_per_m2": 2.26, "shortest_distance_across_A": 2.1, "interface_dipole_eV": 2.41}, "standard_errors": {}, "definitions": {"electron_barrier_eV": "The substrate's conduction edge less the Fermi level.", "hole_barrier_eV": "The Fermi level less the substrate's valence edge.", "work_of_separation_J_per_m2": "The energy to part the interface into two relaxed slabs, with the film still strained.", "shortest_distance_across_A": "The shortest distance between an atom of the substrate and one of the film.", "interface_dipole_eV": "How far joining raises the film's levels against the substrate's, from where a common vacuum level puts them."}, "search": ["the learned potential PET-MAD, with D3's dispersion, relaxed 30 placings of 3 pairs of endings, and has a work of separation of 2.22 J/m² for this one", "KPrO₂ ends, before relaxing and in one cell of its face, in KPrO, O at 0.4 Å, KPrO at 2.7 Å, O at 3.0 Å", "ZrSi₂ ends, before relaxing and in one cell of its face, in Zr, Si at 0.8 Å, Si at 2.3 Å", "the potential has no spin, and was given La in place of Pr"], "other_endings": ["in the same DFT with ZrSi₂ ending in Si, Zr at 0.8 Å, Si₂ at 2.9 Å, which ranks 0.78 J/m² behind: electron barrier 1.12 eV, hole barrier 3.91 eV, dipole +3.26 eV and work of separation 1.35 J/m², with a bare work function of 4.27 eV for ZrSi₂ and Si–O nearest across (its joined cell's furthest atom, of Si, moved 0.64 Å; less sure, for a field in a slab)", "in the same DFT with ZrSi₂ ending in Si₂, Zr at 2.1 Å, Si at 2.9 Å, which ranks 0.98 J/m² behind: electron barrier 0.90 eV, hole barrier 4.12 eV, dipole +4.61 eV and work of separation 1.28 J/m², with a bare work function of 5.41 eV for ZrSi₂ and Si–O nearest across (its joined cell's furthest atom, of O, moved 0.92 Å; less sure, for a field in a slab)"], "bonding": "shortest distance across 2.10 Å (Zr–O, the film's atom first); contacts within 1.17 times their covalent radii and 0.7 Å of both atoms' shortest: Zr–O 7.3 per nm² at 2.10–2.30 Å, Si–Pr 3.7 per nm² at 2.92 Å, Si–K 3.7 per nm² at 3.19 Å", "structure": {"cell_A": [[3.647, 0.0, 0.0], [0.0, 7.5, 0.0], [0.0, 0.0, 44.8]], "symbols": "O K Pr O O K Pr O O K Pr O O K Pr O O K Pr O O K Pr O O K Pr O Si Si Zr Si Si Zr Si Si Zr Si Si Zr Si Si Zr Si Si Zr Si Si Zr Si Si Zr", "substrate_atoms": 28, "positions_from_the_learned_potential_A": [[1.82, 6.49, 7.15], [0.0, 4.32, 7.04], [3.64, 0.46, 7.21], [1.82, 2.13, 7.4], [0.0, 0.75, 9.56], [1.83, 6.09, 9.83], [1.82, 2.38, 9.77], [3.65, 3.95, 10.01], [1.82, 2.56, 12.27], [3.65, 0.41, 12.45], [3.65, 4.16, 12.45], [1.82, 5.75, 12.64], [3.65, 4.33, 14.88], [1.82, 2.18, 15.07], [1.82, 5.93, 15.07], [3.65, 0.03, 15.26], [1.82, 6.11, 17.49], [3.65, 3.95, 17.68], [3.65, 0.2, 17.68], [1.82, 1.8, 17.87], [0.01, 0.47, 20.15], [1.84, 5.78, 20.3], [1.83, 2.04, 20.3], [0.01, 3.63, 20.51], [1.84, 2.19, 23.01], [0.02, 0.07, 22.78], [0.01, 3.9, 22.97], [1.84, 5.53, 23.14], [1.83, 3.86, 37.76], [0.02, 5.75, 37.75], [0.01, 3.87, 35.59], [1.84, 5.74, 34.88], [0.02, 1.99, 33.31], [1.84, 3.87, 32.53], [1.84, 1.99, 30.4], [0.02, 3.87, 30.39], [0.01, 5.75, 28.28], [1.84, 3.86, 27.49], [0.01, 3.85, 25.92], [1.84, 2.01, 25.24], [1.83, 0.11, 37.76], [0.02, 2.0, 37.75], [0.01, 0.12, 35.59], [1.84, 1.99, 34.88], [0.02, 5.74, 33.31], [1.84, 0.12, 32.53], [1.84, 5.74, 30.4], [0.02, 0.12, 30.39], [0.01, 1.99, 28.27], [1.84, 0.12, 27.46], [0.01, 0.13, 25.9], [1.84, 5.72, 25.28]], "relaxed_positions_A": [[1.82, 6.49, 7.15], [0.0, 4.32, 7.04], [3.64, 0.46, 7.21], [1.82, 2.13, 7.4], [0.0, 0.75, 9.56], [1.83, 6.09, 9.83], [1.82, 2.38, 9.77], [3.65, 3.95, 10.01], [1.82, 2.56, 12.27], [3.65, 0.41, 12.45], [3.65, 4.16, 12.45], [1.82, 5.75, 12.64], [3.65, 4.33, 14.88], [1.82, 2.18, 15.07], [1.82, 5.93, 15.07], [3.65, 0.03, 15.26], [1.82, 6.11, 17.49], [3.65, 3.95, 17.68], [3.65, 0.2, 17.68], [1.82, 1.8, 17.87], [0.0, 0.42, 20.08], [1.83, 5.73, 20.28], [1.83, 2.02, 20.29], [0.0, 3.59, 20.45], [1.83, 2.11, 22.88], [0.01, 0.01, 22.67], [0.01, 3.8, 22.93], [1.83, 5.5, 23.08], [1.83, 3.81, 37.75], [0.01, 5.69, 37.74], [0.01, 3.81, 35.58], [1.83, 5.69, 34.87], [0.01, 1.94, 33.3], [1.83, 3.81, 32.52], [1.83, 1.94, 30.39], [0.01, 3.82, 30.38], [0.01, 5.69, 28.26], [1.83, 3.81, 27.42], [0.01, 3.8, 25.85], [1.83, 1.98, 25.18], [1.83, 0.06, 37.75], [0.01, 1.94, 37.74], [0.01, 0.06, 35.58], [1.83, 1.94, 34.87], [0.01, 5.69, 33.3], [1.83, 0.06, 32.52], [1.83, 5.69, 30.39], [0.01, 0.06, 30.38], [0.01, 1.94, 28.26], [1.83, 0.07, 27.41], [0.01, 0.07, 25.86], [1.83, 5.63, 25.17]], "largest_force_eV_per_A": 0.031}, "notes_on_the_results": {"warnings": ["The slab of KPrO₂ carries a field, by which its levels are put 0.19 eV lower at the interface than in its middle. The values are less sure for that."]}, "run_times": ["structure search with the learned potential PET-MAD and D3 (52 atoms): 110 s on 16 vCPUs (AMD EPYC).", "r²SCAN+rVV10 potentials and edges of a bulk crystal in our DFT code (4 atoms): 7 s on 16 vCPUs (AMD EPYC).", "HSE06 band edges of a bulk crystal in our DFT code (4 atoms): 38 s on 16 vCPUs (AMD EPYC).", "r²SCAN+rVV10 relaxation of a slab in our DFT code (52 atoms): 460 s on 16 vCPUs (Intel Xeon).", "r²SCAN+rVV10 single point of a slab in our DFT code, 5 runs (24 to 52 atoms): 11 to 177 s each on 16 vCPUs (AMD EPYC, Intel Xeon).", "r²SCAN+rVV10 relaxation of a slab in our DFT code, 4 runs (24 to 28 atoms): 41 to 103 s each on 16 vCPUs (Intel Xeon).", "r²SCAN+rVV10 relaxation of a slab in our DFT code, 2 runs (52 atoms): 597 to 785 s each on 16 vCPUs (Intel Xeon).", "r²SCAN+rVV10 single point of a slab in our DFT code, 2 runs (52 atoms): 248 to 313 s each on 16 vCPUs (AMD EPYC)."]}